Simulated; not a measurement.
{"material": "P4/mmm TiAlN₂(001) [rock salt (100)] on Pnma K₂SO₄(001)", "family": "metals on semiconductors and insulators", "design": {"substrate": "K2SO4", "film": "TiAlN2", "fit": 1}, "method": "One abrupt interface between two stoichiometric slabs in vacuum, at 0 K, with the film strained to the substrate. Indices are on the axes of each space group's standard setting. Each crystal was relaxed beforehand in r²SCAN+rVV10 in VASP. The learned potential PET-MAD ranked its faces and endings, and with D3 chose the arrangement, and but for magnetic metals and some other magnets set the film's thinning and inner displacements and each slab's far face, which DFT holds as they are. r²SCAN+rVV10 in our DFT code (PAW, 480 eV, dipole correction) relaxed up to 6 Å on each side of the interface, and the same atoms of each slab alone, for up to three pairs of endings. The values are those of the pair with the highest work of separation less the cost of its two cuts, which is the potential's less what the bare slabs gain in DFT. Band edges are those of the unstrained bulk crystals in HSE06, plus any spin–orbit shift from r²SCAN in VASP, lined up by the atoms' potentials in each slab's middle, and followed to the interface along any field there.", "check_against_measurements": {"summary": "The barriers were compared with published measurements on 249 pairs, whatever face was measured and with a pair's two barriers related by its measured gap, and were 0.45 eV off for electrons and 0.53 for holes (root mean square), with the largest misses on wide gaps. Their differences between two substrates under one metal beat predicting none, though for electrons only narrowly without the gaps of over 5 eV, but those between two metals on one substrate didn't: they were 0.44 eV off against 0.38, though 70% of those measured at 0.2 eV or more had the right sign. The works were compared with those of 62 pairs, mostly from liquid drops on ceramics or glass and then raised by 28% (the median by which the solid metals' calculated surface energies exceed their liquids' measured surface tensions), and were 0.76 J/m² too high on average, most of all on nitrides, SiC and diamond, and their differences were worse than predicting none (1.04 against 0.54 J/m²). The dipole is unchecked. Where two metals' barriers were calculated to differ by 0.65 eV or more, the measured difference was typically a third of that, so a ranking of metals is the calculation's, and may not hold in real contacts. The 25 electron barriers that were calculated at 0.6 eV or less, with 1.5 eV or more for holes, were 0.5 eV too low on average. About a fifth of the library was added after this comparison: most of its magnets, ordered alloys and semimetals, every crystal of over 24 atoms, and those with Pr, Nd or a noble gas. Eleven electron barriers with those metals, seven of them Cr's, were then 0.77 eV off, or 0.43 without Cr on BN, which was 2.2 eV too low. Three more were stopped unfinished.", "properties": {"electron barrier": {"bar": "missed, with an error in a change of substrate of 0.63 eV, against a bar of 0.40 and 1.31 for predicting no change", "least_change_taken_as_resolved": "0.65 eV"}, "hole barrier": {"bar": "missed, with an error in a change of substrate of 0.80 eV, against a bar of 0.40 and 1.71 for predicting no change", "least_change_taken_as_resolved": "0.8 eV"}}, "failed": {"a barrier's change between two metals on one substrate": "an error of 0.44 eV, against a bar of 0.40 and 0.38 for predicting no change", "work of separation": "an error in a change of 1.04 J/m², against a bar of 0.45 and 0.54 for predicting no change"}}, "known_limit": "Against measurements of liquid metals on crystals with a gap, this method's works of separation did worse than predicting no change. They are those of ideal, clean faces, and can be many times the measured ones, above all on diamond, SiC and nitrides.", "warnings": ["Under this face, TiAlN₂'s ordered cell has planes with unlike shares of Al and Ti, where a random alloy's are alike. So its bare levels and the values belong to this ordering and ending, and needn't be the alloy's.", "Only those faces of K₂SO₄ that have small cells were tried, so it may have one of lower energy.", "TiAlN₂ is a small ordered cell, which stands for a crystal whose mixed atoms are usually disordered.", "Nothing tests how far the two crystals would react in time, or whether this interface could be grown. Other faces, endings or oxygen contents can give very different values."], "caution": "Some of these results are doubtful; see the notes after them.", "substrate": {"formula": "K2SO4", "space_group": "Pnma", "lattice_lengths_A": [7.375, 5.676, 9.922], "face": "(001)", "cells_in_the_ending": 1, "outer_planes_before_relaxing": "K, O₂ at 0.5 Å, KSO₂ at 1.2 Å, KSO₂ at 2.8 Å", "on_the_relaxed_bare_face": "each element's outermost atom lies at a depth of 0.0 Å for K, 0.4 Å for O and 1.1 Å for S", "hse06_gap_eV": 7.58, "r2scan_rvv10_gap_without_spin_orbit_coupling_eV": 6.41, "spin_orbit_coupling_included": false, "bare_ionisation_energy_eV": 6.33, "bare_electron_affinity_eV": -1.25}, "film": {"formula": "TiAlN2", "space_group": "P4/mmm", "lattice_lengths_A": [2.923, 2.923, 4.207], "face": "(001)", "cells_in_the_ending": 1, "outer_planes_before_relaxing": "TiN, AlN at 2.1 Å", "on_the_relaxed_bare_face": "each element's outermost atom lies at a depth of 0.0 Å for N, 0.1 Å for Ti and 2.1 Å for Al", "note": "The lattice lengths are the unstrained crystal's, and the bare levels the strained film's.", "bare_work_function_eV": 1.65}, "fit": "10 cells of TiAlN₂(001) on 2 of K₂SO₄(001), with [100] along [010], in 83.7 Å² and 232 atoms; the film is strained by +0.9% and −2.9% in the plane and +1.0% along its normal", "values": {"electron_barrier_eV": 1.35, "hole_barrier_eV": 6.24, "work_of_separation_J_per_m2": 0.45, "shortest_distance_across_A": 2.44, "interface_dipole_eV": 1.55}, "standard_errors": {}, "definitions": {"electron_barrier_eV": "The substrate's conduction edge less the Fermi level.", "hole_barrier_eV": "The Fermi level less the substrate's valence edge.", "work_of_separation_J_per_m2": "The energy to part the interface into two relaxed slabs, with the film still strained.", "shortest_distance_across_A": "The shortest distance between an atom of the substrate and one of the film.", "interface_dipole_eV": "How far joining raises the film's levels against the substrate's, from where a common vacuum level puts them."}, "search": ["the learned potential PET-MAD, with D3's dispersion, relaxed 32 placings of 2 pairs of endings, and has a work of separation of 0.82 J/m² for this one", "K₂SO₄ ends, before relaxing and in one cell of its face, in K, O₂ at 0.5 Å, KSO₂ at 1.2 Å, KSO₂ at 2.8 Å", "TiAlN₂ ends, before relaxing and in one cell of its face, in TiN, AlN at 2.1 Å", "TiAlN₂'s indices are on its ordered cell's axes, and its (001) is the (100) face of its parent rock salt"], "other_endings": ["in the same DFT with TiAlN₂ ending in AlN, TiN at 2.1 Å, which ranks 0.05 J/m² behind: electron barrier 1.56 eV, hole barrier 6.02 eV, dipole +2.23 eV and work of separation 0.41 J/m², with a bare work function of 2.54 eV for TiAlN₂ and Al–O nearest across (its joined cell's furthest atom, of O, moved 0.96 Å; less sure, for a field in a slab and an unsettled relaxation)"], "bonding": "shortest distance across 2.44 Å (Ti–O, the film's atom first); contacts within 1.17 times their covalent radii and 0.7 Å of both atoms' shortest: Ti–O 4.8 per nm² at 2.44–2.53 Å, N–K 3.6 per nm² at 2.69–3.17 Å, Ti–K 7.2 per nm² at 3.14–3.91 Å", "structure": {"cell_A": [[5.676, 0.0, 0.0], [0.0, 14.751, 0.0], [0.0, 0.0, 44.8]], "symbols": "K O O K O S O O S O K O O K K O O K O S O O S O K O O K K O O K O S O O S O K O O K K O O K O S O O S O K O O K K O O K O S O O S O K O O K K O O K O S O O S O K O O K K O O K O S O O S O K O O K K O O K O S O O S O K O O K Al N Ti N Al N Ti N Al N Ti N Al N Ti N Al N Ti N Al N Ti N Al N Ti N Al N Ti N Al N Ti N Al N Ti N Al N Ti N Al N Ti N Al N Ti N Al N Ti N Al N Ti N Al N Ti N Al N Ti N Al N Ti N Al N Ti N Al N Ti N Al N Ti N Al N Ti N Al N Ti N Al N Ti N Al N Ti N Al N Ti N Al N Ti N Al N Ti N Al N Ti N Al N Ti N", "substrate_atoms": 112, "positions_from_the_learned_potential_A": [[1.42, 7.1, 6.53], [5.47, 5.11, 6.97], [3.04, 5.12, 6.96], [4.25, 2.58, 7.6], [4.25, 7.16, 7.47], [4.25, 5.68, 7.59], [1.42, 2.08, 7.76], [4.25, 5.28, 9.03], [1.42, 1.68, 9.19], [1.42, 0.21, 9.33], [1.42, 4.9, 9.32], [0.21, 2.25, 9.85], [2.62, 2.25, 9.85], [4.26, 0.11, 10.44], [4.26, 3.79, 11.4], [0.21, 5.93, 11.93], [2.63, 5.93, 11.93], [1.42, 1.25, 12.52], [1.42, 3.93, 12.58], [1.42, 5.41, 12.62], [4.26, 1.48, 12.8], [1.42, 5.9, 14.02], [4.26, 1.97, 14.21], [4.26, 3.44, 14.24], [4.26, 6.12, 14.31], [5.47, 1.45, 14.89], [3.05, 1.45, 14.89], [1.42, 3.6, 15.41], [1.42, 7.29, 16.37], [5.47, 5.14, 16.89], [3.05, 5.14, 16.89], [4.26, 2.44, 17.48], [4.26, 7.13, 17.54], [4.26, 5.66, 17.58], [1.42, 2.21, 17.77], [4.26, 5.17, 18.98], [1.42, 1.72, 19.17], [1.42, 0.25, 19.2], [1.42, 4.94, 19.27], [0.21, 2.24, 19.85], [2.63, 2.24, 19.85], [4.26, 0.12, 20.18], [4.26, 3.79, 21.29], [0.2, 6.06, 21.95], [2.64, 6.06, 21.95], [1.42, 1.28, 22.3], [1.42, 4.02, 22.44], [1.42, 5.51, 22.59], [4.27, 1.63, 23.27], [1.42, 5.88, 24.03], [4.26, 1.91, 24.73], [4.26, 3.38, 24.95], [4.26, 6.31, 24.2], [5.47, 1.28, 25.34], [3.04, 1.28, 25.33], [1.42, 3.43, 24.97], [1.42, 14.48, 6.53], [5.47, 12.49, 6.97], [3.04, 12.49, 6.96], [4.25, 9.95, 7.6], [4.25, 14.54, 7.47], [4.25, 13.05, 7.59], [1.42, 9.45, 7.76], [4.25, 12.65, 9.03], [1.42, 9.06, 9.19], [1.42, 7.59, 9.33], [1.42, 12.27, 9.32], [0.21, 9.62, 9.85], [2.62, 9.63, 9.85], [4.26, 7.49, 10.44], [4.26, 11.17, 11.4], [0.21, 13.3, 11.93], [2.63, 13.3, 11.93], [1.42, 8.63, 12.52], [1.42, 11.31, 12.58], [1.42, 12.78, 12.62], [4.26, 8.85, 12.8], [1.42, 13.27, 14.02], [4.26, 9.34, 14.21], [4.26, 10.82, 14.24], [4.26, 13.5, 14.31], [5.47, 8.83, 14.89], [3.05, 8.83, 14.89], [1.42, 10.97, 15.41], [1.42, 14.66, 16.37], [5.47, 12.51, 16.89], [3.05, 12.51, 16.89], [4.26, 9.81, 17.48], [4.26, 14.5, 17.54], [4.26, 13.03, 17.58], [1.42, 9.58, 17.77], [4.26, 12.54, 18.98], [1.42, 9.09, 19.17], [1.42, 7.62, 19.2], [1.42, 12.32, 19.27], [0.21, 9.61, 19.85], [2.63, 9.61, 19.85], [4.26, 7.48, 20.23], [4.26, 11.18, 21.3], [0.2, 13.44, 21.72], [2.64, 13.45, 21.72], [1.41, 8.72, 22.39], [1.42, 11.46, 22.38], [1.42, 12.95, 22.4], [4.26, 8.92, 23.36], [1.42, 13.48, 23.79], [4.26, 9.68, 24.64], [4.26, 11.13, 24.36], [4.27, 13.72, 24.02], [5.47, 9.3, 25.42], [3.04, 9.3, 25.42], [1.42, 11.25, 24.95], [4.26, 5.25, 38.18], [5.67, 3.77, 38.27], [0.0, 3.77, 36.09], [4.26, 5.25, 36.09], [4.26, 5.25, 34.0], [0.0, 3.77, 34.0], [0.0, 3.77, 31.91], [4.26, 5.25, 31.91], [4.26, 5.25, 29.84], [0.01, 3.78, 29.84], [5.66, 3.78, 27.85], [4.26, 5.25, 27.75], [4.26, 2.3, 38.18], [5.67, 0.82, 38.27], [0.0, 0.82, 36.09], [4.26, 2.3, 36.09], [4.26, 2.3, 34.0], [0.0, 0.82, 34.0], [0.0, 0.82, 31.9], [4.26, 2.29, 31.9], [4.26, 2.26, 29.82], [0.0, 0.81, 29.79], [5.67, 0.84, 27.65], [4.26, 2.32, 27.85], [4.26, 14.1, 38.18], [5.67, 12.62, 38.27], [0.0, 12.62, 36.09], [4.26, 14.1, 36.09], [4.26, 14.1, 34.0], [0.0, 12.62, 34.0], [0.0, 12.62, 31.9], [4.26, 14.1, 31.89], [4.26, 14.13, 29.78], [0.0, 12.63, 29.8], [5.67, 12.63, 27.81], [4.26, 14.1, 27.71], [4.26, 11.15, 38.18], [5.67, 9.67, 38.27], [0.0, 9.67, 36.09], [4.26, 11.15, 36.09], [4.26, 11.15, 34.0], [0.0, 9.67, 34.0], [0.0, 9.68, 31.9], [4.26, 11.15, 31.9], [4.26, 11.13, 29.79], [0.0, 9.68, 29.8], [5.66, 9.64, 27.68], [4.26, 11.15, 27.75], [4.26, 8.2, 38.18], [5.67, 6.72, 38.27], [0.0, 6.72, 36.09], [4.26, 8.2, 36.09], [4.26, 8.2, 34.0], [0.0, 6.72, 34.0], [0.0, 6.73, 31.91], [4.26, 8.2, 31.9], [4.26, 8.22, 29.81], [0.0, 6.71, 29.83], [0.0, 6.72, 27.83], [4.26, 8.17, 27.83], [1.42, 5.25, 38.18], [2.84, 3.77, 38.27], [2.84, 3.77, 36.09], [1.42, 5.25, 36.09], [1.42, 5.25, 34.0], [2.84, 3.77, 34.0], [2.84, 3.77, 31.91], [1.42, 5.25, 31.91], [1.42, 5.25, 29.84], [2.83, 3.78, 29.84], [2.85, 3.78, 27.85], [1.42, 5.24, 27.73], [1.42, 2.3, 38.18], [2.84, 0.82, 38.27], [2.84, 0.82, 36.09], [1.42, 2.3, 36.09], [1.42, 2.3, 34.0], [2.84, 0.82, 34.0], [2.84, 0.82, 31.9], [1.42, 2.29, 31.9], [1.42, 2.26, 29.79], [2.83, 0.81, 29.79], [2.84, 0.84, 27.65], [1.42, 2.33, 27.76], [1.42, 14.1, 38.18], [2.84, 12.62, 38.27], [2.84, 12.62, 36.09], [1.42, 14.1, 36.09], [1.42, 14.1, 34.0], [2.84, 12.62, 34.0], [2.84, 12.62, 31.9], [1.42, 14.1, 31.9], [1.42, 14.13, 29.78], [2.84, 12.63, 29.8], [2.84, 12.63, 27.81], [1.42, 14.1, 27.71], [1.42, 11.15, 38.18], [2.84, 9.67, 38.27], [2.84, 9.67, 36.09], [1.42, 11.15, 36.09], [1.42, 11.15, 34.0], [2.84, 9.67, 34.0], [2.84, 9.68, 31.9], [1.42, 11.15, 31.9], [1.42, 11.13, 29.78], [2.83, 9.68, 29.8], [2.85, 9.64, 27.68], [1.42, 11.15, 27.72], [1.42, 8.2, 38.18], [2.84, 6.72, 38.27], [2.84, 6.72, 36.09], [1.42, 8.2, 36.09], [1.42, 8.2, 34.0], [2.84, 6.72, 34.0], [2.84, 6.73, 31.91], [1.42, 8.2, 31.9], [1.42, 8.23, 29.8], [2.83, 6.71, 29.83], [2.83, 6.72, 27.83], [1.42, 8.18, 27.78]], "relaxed_positions_A": [[1.42, 7.1, 6.53], [5.47, 5.11, 6.97], [3.04, 5.12, 6.96], [4.25, 2.58, 7.6], [4.25, 7.16, 7.47], [4.25, 5.68, 7.59], [1.42, 2.08, 7.76], [4.25, 5.28, 9.03], [1.42, 1.68, 9.19], [1.42, 0.21, 9.33], [1.42, 4.9, 9.32], [0.21, 2.25, 9.85], [2.62, 2.25, 9.85], [4.26, 0.11, 10.44], [4.26, 3.79, 11.4], [0.21, 5.93, 11.93], [2.63, 5.93, 11.93], [1.42, 1.25, 12.52], [1.42, 3.93, 12.58], [1.42, 5.41, 12.62], [4.26, 1.48, 12.8], [1.42, 5.9, 14.02], [4.26, 1.97, 14.21], [4.26, 3.44, 14.24], [4.26, 6.12, 14.31], [5.47, 1.45, 14.89], [3.05, 1.45, 14.89], [1.42, 3.6, 15.41], [1.42, 7.29, 16.37], [5.47, 5.14, 16.89], [3.05, 5.14, 16.89], [4.26, 2.44, 17.48], [4.26, 7.13, 17.54], [4.26, 5.66, 17.58], [1.42, 2.21, 17.77], [4.26, 5.17, 18.98], [1.42, 1.72, 19.17], [1.42, 0.25, 19.2], [1.42, 4.94, 19.27], [0.21, 2.24, 19.85], [2.63, 2.24, 19.85], [4.26, 0.12, 20.3], [4.26, 3.76, 21.41], [0.2, 6.01, 21.89], [2.64, 6.01, 21.89], [1.42, 1.25, 22.55], [1.42, 3.99, 22.44], [1.42, 5.47, 22.55], [4.26, 1.57, 23.08], [1.42, 5.89, 23.97], [4.26, 1.92, 24.54], [4.26, 3.4, 24.68], [4.26, 6.26, 24.4], [5.47, 1.32, 25.15], [3.04, 1.32, 25.15], [1.42, 3.47, 25.06], [1.42, 14.48, 6.53], [5.47, 12.49, 6.97], [3.04, 12.49, 6.96], [4.25, 9.95, 7.6], [4.25, 14.54, 7.47], [4.25, 13.05, 7.59], [1.42, 9.45, 7.76], [4.25, 12.65, 9.03], [1.42, 9.06, 9.19], [1.42, 7.59, 9.33], [1.42, 12.27, 9.32], [0.21, 9.62, 9.85], [2.62, 9.63, 9.85], [4.26, 7.49, 10.44], [4.26, 11.17, 11.4], [0.21, 13.3, 11.93], [2.63, 13.3, 11.93], [1.42, 8.63, 12.52], [1.42, 11.31, 12.58], [1.42, 12.78, 12.62], [4.26, 8.85, 12.8], [1.42, 13.27, 14.02], [4.26, 9.34, 14.21], [4.26, 10.82, 14.24], [4.26, 13.5, 14.31], [5.47, 8.83, 14.89], [3.05, 8.83, 14.89], [1.42, 10.97, 15.41], [1.42, 14.66, 16.37], [5.47, 12.51, 16.89], [3.05, 12.51, 16.89], [4.26, 9.81, 17.48], [4.26, 14.5, 17.54], [4.26, 13.03, 17.58], [1.42, 9.58, 17.77], [4.26, 12.54, 18.98], [1.42, 9.09, 19.17], [1.42, 7.62, 19.2], [1.42, 12.32, 19.27], [0.21, 9.61, 19.85], [2.63, 9.61, 19.85], [4.26, 7.48, 20.36], [4.26, 11.14, 21.39], [0.2, 13.38, 21.7], [2.64, 13.38, 21.7], [1.42, 8.67, 22.69], [1.42, 11.4, 22.38], [1.42, 12.89, 22.39], [4.26, 8.87, 23.21], [1.42, 13.43, 23.77], [4.26, 9.61, 24.51], [4.26, 11.07, 24.23], [4.26, 13.67, 24.28], [5.48, 9.23, 25.27], [3.04, 9.23, 25.27], [1.42, 11.23, 25.02], [4.26, 5.26, 38.2], [5.67, 3.78, 38.29], [-0.0, 3.78, 36.11], [4.26, 5.25, 36.11], [4.26, 5.25, 34.02], [-0.0, 3.78, 34.02], [0.0, 3.77, 31.92], [4.26, 5.25, 31.92], [4.26, 5.26, 29.85], [0.0, 3.79, 29.83], [5.66, 3.79, 27.84], [4.26, 5.26, 27.69], [4.26, 2.31, 38.2], [5.67, 0.83, 38.29], [-0.0, 0.83, 36.11], [4.26, 2.3, 36.11], [4.26, 2.3, 34.02], [-0.0, 0.83, 34.02], [0.0, 0.82, 31.91], [4.26, 2.3, 31.9], [4.26, 2.27, 29.81], [0.0, 0.82, 29.77], [5.67, 0.85, 27.63], [4.26, 2.33, 27.78], [4.26, 14.11, 38.2], [5.67, 12.63, 38.29], [-0.0, 12.63, 36.11], [4.26, 14.1, 36.11], [4.26, 14.1, 34.02], [-0.0, 12.63, 34.02], [-0.0, 12.63, 31.9], [4.26, 14.11, 31.9], [4.26, 14.13, 29.78], [-0.0, 12.64, 29.79], [5.67, 12.64, 27.78], [4.26, 14.11, 27.64], [4.26, 11.16, 38.2], [5.67, 9.68, 38.29], [-0.0, 9.68, 36.11], [4.26, 11.15, 36.11], [4.26, 11.15, 34.02], [-0.0, 9.68, 34.02], [-0.0, 9.69, 31.91], [4.26, 11.16, 31.9], [4.26, 11.13, 29.78], [0.0, 9.69, 29.79], [5.66, 9.65, 27.67], [4.26, 11.16, 27.69], [4.26, 8.21, 38.2], [5.67, 6.73, 38.29], [-0.0, 6.73, 36.11], [4.26, 8.2, 36.11], [4.26, 8.2, 34.02], [-0.0, 6.73, 34.02], [0.0, 6.73, 31.92], [4.26, 8.21, 31.91], [4.26, 8.23, 29.81], [-0.0, 6.72, 29.82], [0.01, 6.73, 27.79], [4.26, 8.18, 27.78], [1.42, 5.26, 38.2], [2.83, 3.78, 38.29], [2.84, 3.78, 36.11], [1.42, 5.25, 36.11], [1.42, 5.25, 34.02], [2.84, 3.78, 34.02], [2.84, 3.77, 31.92], [1.42, 5.25, 31.92], [1.42, 5.26, 29.85], [2.83, 3.79, 29.83], [2.86, 3.79, 27.84], [1.42, 5.25, 27.69], [1.42, 2.31, 38.2], [2.83, 0.83, 38.29], [2.84, 0.83, 36.11], [1.42, 2.3, 36.11], [1.42, 2.3, 34.02], [2.84, 0.83, 34.02], [2.84, 0.82, 31.91], [1.42, 2.3, 31.91], [1.42, 2.27, 29.79], [2.83, 0.82, 29.77], [2.84, 0.85, 27.63], [1.42, 2.34, 27.72], [1.42, 14.11, 38.2], [2.83, 12.63, 38.29], [2.84, 12.63, 36.11], [1.42, 14.1, 36.11], [1.42, 14.1, 34.02], [2.84, 12.63, 34.02], [2.84, 12.63, 31.9], [1.42, 14.1, 31.9], [1.42, 14.13, 29.78], [2.84, 12.64, 29.79], [2.84, 12.64, 27.78], [1.42, 14.11, 27.67], [1.42, 11.16, 38.2], [2.83, 9.68, 38.29], [2.84, 9.68, 36.11], [1.42, 11.15, 36.11], [1.42, 11.15, 34.02], [2.84, 9.68, 34.02], [2.84, 9.69, 31.91], [1.42, 11.16, 31.9], [1.42, 11.13, 29.78], [2.84, 9.69, 29.79], [2.85, 9.65, 27.67], [1.42, 11.15, 27.7], [1.42, 8.21, 38.2], [2.83, 6.73, 38.29], [2.84, 6.73, 36.11], [1.42, 8.2, 36.11], [1.42, 8.2, 34.02], [2.84, 6.73, 34.02], [2.84, 6.73, 31.92], [1.42, 8.21, 31.91], [1.42, 8.23, 29.8], [2.84, 6.72, 29.82], [2.83, 6.73, 27.8], [1.42, 8.19, 27.75]], "largest_force_eV_per_A": 0.04}, "notes_on_the_results": {"warnings": ["The slab of K₂SO₄ carries a field, by which its levels are put 0.29 eV lower at the interface than in its middle. The values are less sure for that."]}, "run_times": ["structure search with the learned potential PET-MAD and D3 (232 atoms): 525 s on 16 vCPUs (AMD EPYC).", "r²SCAN+rVV10 potentials and edges of a bulk crystal in our DFT code (28 atoms): 11 s on 16 vCPUs (AMD EPYC).", "HSE06 band edges of a bulk crystal in our DFT code (28 atoms): 6 s on 60 vCPUs (AMD EPYC).", "r²SCAN+rVV10 relaxation of a slab in our DFT code, 2 runs (232 atoms): 16,227 to 35,990 s each on 16 vCPUs (Intel Xeon).", "r²SCAN+rVV10 single point of a slab in our DFT code, 2 runs (232 atoms): 7,371 to 8,238 s each on 16 vCPUs (Intel Xeon).", "r²SCAN+rVV10 relaxation of a slab in our DFT code, 3 runs (112 to 120 atoms): 162 to 438 s each on 16 vCPUs (Intel Xeon).", "r²SCAN+rVV10 single point of a slab in our DFT code, 3 runs (112 to 120 atoms): 74 to 103 s each on 16 vCPUs (Intel Xeon).", "r²SCAN+rVV10 relaxation of a slab in our DFT code (232 atoms): 3,685 s on 16 vCPUs (Intel Xeon)."]}